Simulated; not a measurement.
{"series": "Thermal ALD from TiBr4 and SiH2Cl2", "what_changes": "the film or its face", "about": "These values are gathered from the members' own records, and the series may have further members that aren't given here. A pair of members is compared in the methods that have both. The methods disagree on it if two put it in opposite orders, each by more than any stated margin, and it's otherwise too close to tell if one is within that margin. Signs are counted likewise. A percentage is null where the mean size is within the margin. Agreement between methods doesn't show that they're right.", "quantities": [{"quantity": "the width of the film's window of self-limited growth up to 400 °C, in K (25 for each temperature in it)", "methods_and_checks": ["Our own mean-field simulations of thermal ALD on one face of the film, every 25 °C from 50 to 650 °C, with rate constants from plane-wave DFT: rev-vdW-DF2's structures and vibrations, and each functional's single points. The model has only the film's own surface and buries free carbon only where a quantity says so, so it can miss the decomposition that ends a real window. It assumes that by-products never return, so that an uphill cycle can run, that a dose of Si or B limits itself, and that just one layer of a compound film can react in a cycle, and mixes freely. It also assumes that H and a co-reactant's own species don't crowd the precursor's, though in DFT's layers they do. Many windows rest on that, so a note gives rev-vdW-DF2's value with shared crowding where it differs. Each cycle has its own list of steps, whose choice can change a carbon-bearing precursor's growth hundreds of times, and decide whether there is any. A full layer can jam, since a step's products need their whole size in it, which can give a false lack of growth. Growth can be very sensitive to those sizes: making one residue 7% smaller cut one cycle's a hundredfold, and giving fragments that differ only in H their own sizes, in place of one, moved some onsets by over 200 K, in several functionals alike. Growth counts as the film's where it's near its composition, the precursor doesn't go on depositing with its residues, and no one foreign solid stays favoured, with over one atom a nm² of its foreign elements on the face, through all the doses (in unlimited growth, the precursor's) of the last cycle, or of most of the last ones where they swing. One usually is after some dose, so a real film may be impure. Growth doesn't count as self-limited where a longer dose of the precursor, or of a co-reactant with Al or Zn, was found to raise the deposit steeply, to several layers. All four functionals put every checked deposition from a halide, a carbonyl or RuO4 too far uphill, by about half of its enthalpy's mean size, so a lack of growth, or etching, may be false even where they agree. This model missed our pass mark against published processes (70% of each outcome right, and temperatures within 50 K, better than guessing their median and 75% in order). So did an earlier version, whose cases guided its changes. It ran at its own doses, on flat faces, and is fitted to no case, but wasn't built blind to any. Growth counted, self-limited or not, at any temperature that the paper tried, unless one foreign solid stayed favoured. The figures are rev-vdW-DF2's. Its new cases are too few for a pass. Of 6 processes that grew the metal, it grew it in 3, but all of those are just old cases with one more dose. In 6 that grew an oxide or a nitride, it grew no metal, but nothing else either. For 7 precursors, its temperatures of decomposition were a mean 219 K from the published ones (42% of the absolute temperature; +162 K with its sign), or 120 K (23%; +40 K) if their carbon can become graphite, against 85 K for guessing their median. Many of the published ones are only upper bounds, and one is disputed. On the old cases, which are no test of the changes, it grew the metal in 19 of the 24 that did (RPBE in 4, and rev-vdW-DF2 in 2 if every adsorbate crowds every other), and wrongly in 3 of the 11 that didn't. It was off by 78 K (16%; +58 K) in 18 lowest reported temperatures of growth, against 47 K for guessing, and by 267 K (50%; +255 K) in 8 of decomposition, or 126 K (24%; +37 K) with graphite, against 86 K. Temperatures outside 50 to 650 °C count as those ends, and without graphite 9 of the 15 precursors didn't decompose below 650 °C. Most of the processes that grew the metal burn the ligands of Ru, Rh or Ir, and none confirms the model's growth from a chloride, or of a silicide or an aluminide. The model also missed our pass mark on published processes for Co, Cu, Ni, Pt, W and four nitrides, with no silicide or aluminide among them. They were listed beforehand, but the model was then changed after runs on closely related cycles, and a few weren't calculated. In rev-vdW-DF2 it grew the metal in 13 of 15 that did (7 if every adsorbate crowds every other, and 4 in RPBE), though two of those were only a Cu precursor's own decomposition. The count stayed at 13 until more of nitrogen's steps were added, which made it 14, but that came after these results had been seen, so the gain is no test. It grew the metal in just 2 of 12 more that had been set aside as poorer tests. It grew a conducting nitride in 2 of 10 that did, and only from 450 °C. Of 28 that gave an oxide, another nitride or nothing, it wrongly grew the conductor in 11 (4 with that crowding), and nothing in 14. With O₂ or O₃ as the only co-reactant, all 12 processes of Co, Cu, Ni and W really gave oxides, but it gave the metal in 7. It was off by a mean 122 K (23% of the absolute temperature; +89 K with its sign) in 11 lowest reported temperatures of growth, most of all on the nitrides, against 79 K for guessing their median. In 11 temperatures of decomposition, many only bounds and none on Cu or Ni, it was off by 264 K (51%; +264 K), or 135 K (26%; +84 K) with graphite, against 66 K. Those figures count as 650 °C the 2 that didn't grow below that, and the 7 that didn't decompose (1 with graphite)."], "members": [{"member": "C49-TiSi₂(021)", "rev-vdW-DF2": 0.0, "r²SCAN+rVV10": 0.0, "optB88-vdW": 0.0, "RPBE": 0.0}, {"member": "C54-TiSi₂(111)", "note": "Near or below the simulated amounts of Si*, DFT's layers rebuild the face or react, so their saturation is unsure, and a real face may go on reacting.", "rev-vdW-DF2": 0.0, "r²SCAN+rVV10": 0.0, "optB88-vdW": 0.0, "RPBE": 0.0}, {"member": "C54-TiSi₂(131)", "note": "With shared crowding, 0 K. Up to 400 °C the film is etched as TiBr3 in only some functionals (400 °C in RPBE), so that may be their error. Near or below the simulated amounts of Si*, DFT's layers rebuild the face or react, so their saturation is unsure, and a real face may go on reacting.", "r²SCAN+rVV10": 0.0, "optB88-vdW": 0.0}, {"member": "TiSi(210)", "rev-vdW-DF2": 0.0, "r²SCAN+rVV10": 0.0, "optB88-vdW": 0.0, "RPBE": 0.0}]}]}